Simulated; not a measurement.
{"subject": "a clean grain boundary", "material": "WSi2 (C11b)", "boundary": "(113)[1-10] symmetric tilt boundary", "method": "Plane-wave PAW DFT in our DFT code, at 0 K, without vibrations or spin–orbit coupling. The cell is a periodic bicrystal of 84 atoms, with two equivalent boundaries about 12 Å apart. r²SCAN relaxed its atoms (to 0.01 eV/Å, from a shaken start in place of the program's test for saddles) and its third vector, with the other two held at r²SCAN's bulk lattice. The boundary's energy is the bicrystal's excess over the perfect crystal, on the same k-points in the plane. The work of separation is the energy to part one boundary into two faces in the same repeat, so it has no plastic work and no larger reconstruction. The faces are as the cut leaves them, and may keep part of the boundary. r²SCAN relaxed the faces on a coarser mesh, and their energy is on the bicrystal's. The values in PBEsol and RPBE are single points on r²SCAN's structures, scaled evenly to each method's own bulk volume. The bicrystal's mesh has 78 k-points, a Gaussian smearing of 0.15 eV is extrapolated to none, and the smooth cutoff's middle is 450 eV in r²SCAN, 450 eV in PBEsol and 450 eV in RPBE. The search for lower electronic states was on for these energies.", "search": "Potentials only proposed the structures. 543 trials, many with annealing, varied the grains' slide and the boundary's number of atoms, in repeats of up to 2 coincidence cells, at the crystal's own composition. Most ran on the learned potential NEP89, and the learned potential PET-MAD ranked the best. The first two searches, which were independent, ended on the same energy. r²SCAN relaxed 4 candidates, and this is the lowest that ended soundly, or the simplest within 0.003 J/m² plus 0.7% of it. The cut is the weakest that the potential found among 71 flat and wavy ones, with the two weakest compared in r²SCAN.", "lab_check": "Our energies of conducting compounds' boundaries have no lab check, as we found no usable measurement.", "our_tests": "These are of samples from all our crystals. Of 62 boundaries searched again, about three times as long and from other seeds, 4 fell by 3 to 5% in energy and no other by over 1%. In 30, grains 1.7 times as thick changed the energy by 1.3% on average (at most 6.5%), and the excess volume by 0.03 Å (10% of its mean). Relaxing 13 again, with no symmetry and the program's own tolerances and test for saddles, left 12 within 0.5%, while one grain of the other transformed. On six, VASP's r²SCAN was within 3% of our DFT code's in the work of separation, and in the energy within 4%, or 0.003 J/m² for a twin of 0.02.", "doubts": ["Its work of separation is an upper bound, as a larger repeat or a further search may find a weaker cut."], "geometry": {"relation": "The upper grain is the lower one turned by 180° about the boundary's normal.", "disorientation_deg": 82, "lower_grain's_directions": {"x": "[1-10]", "y": "[33-2]"}, "r²SCAN_lattice_constants_A": [3.212, 3.212, 7.804], "in_series": ["symmetric tilt about [1-10], at 98° (the tilt angle, which is 0° on (001))", "twins by 180° about the boundary's normal"]}, "boundary_energy_J_m2": {"r²SCAN": 2.136, "PBEsol": 2.094, "RPBE": 1.875}, "work_of_separation_J_m2": {"r²SCAN": 3.35, "PBEsol": 3.73, "RPBE": 2.84}, "agreement": "The methods agree on the sign of the boundary's energy, and span 12% of r²SCAN's value. The methods agree on the sign of the work of separation, and span 27% of r²SCAN's value.", "r²SCAN_form": {"about": "A bond joins unlike atoms within 3.27 Å, so any between like atoms go uncounted. An atom is disturbed if its nearest shells, of twelve or more atoms, lie, as a root mean square, over a tenth of the shortest bond from their places in either grain. A hole's radius is the distance from its middle to the nearest nucleus. Counts are for one boundary.", "excess_volume_A3_per_A2": 0.48, "repeat_in_coincidence_cells": 1, "repeat's_area_A2": 47.1, "the_boundary's_plane_is": "a mirror", "disturbed_atoms_per_nm2": 31.9, "net_bonds_missing_per_nm2": 12.8, "bonds_cut_in_separation_per_nm2": 21.3, "shortest_distances_A": {"bicrystal": {"Si–Si": 2.31, "Si–W": 2.5, "W–W": 2.51}, "bulk": {"Si–Si": 2.58, "Si–W": 2.61, "W–W": 3.21}}, "roomiest_hole's_radius_A": {"bicrystal": 2.14, "bulk": 1.74}}, "r²SCAN_sites": {"about": "The 10 most disturbed of the boundary's unlike sites, and then the bulk's.", "columns": ["element", "height_over_the_boundary_A", "in_each_repeat", "bonds", "shortest_bond_A", "mean_bond_A", "voronoi_volume_A3", "bader_charge_e"], "rows": [["Si", 0.0, 1, 6, 2.7, 2.75, 16.7, -0.09], ["Si", 0.0, 1, 4, 2.73, 2.76, 16.9, -0.04], ["W", 0.0, 1, 10, 2.64, 2.72, 15.9, 0.41], ["W", 1.25, 2, 8, 2.5, 2.61, 13.9, 0.12], ["Si", 1.15, 2, 4, 2.54, 2.64, 14.2, -0.15], ["Si", 1.17, 2, 4, 2.57, 2.59, 13.9, -0.19], ["Si", 1.98, 2, 4, 2.57, 2.59, 14.5, -0.14], ["W", 1.98, 2, 9, 2.54, 2.6, 14.4, 0.12], ["Si", 1.79, 2, 5, 2.52, 2.65, 15.3, -0.1], ["W", 2.73, 2, 10, 2.57, 2.65, 13.9, 0.21], ["W", "bulk", null, 10, 2.61, 2.61, 13.4, 0.1], ["Si", "bulk", null, 5, 2.61, 2.61, 13.4, -0.05]]}, "r²SCAN_other_forms": [{"repeat_in_coincidence_cells": 1, "boundary_energy_J_m2": 2.371, "excess_volume_A3_per_A2": 0.44}, {"repeat_in_coincidence_cells": 1, "boundary_energy_J_m2": 2.426, "excess_volume_A3_per_A2": 0.3}], "r²SCAN_structure": {"about": "The relaxed bicrystal, in Cartesian Å. One boundary lies at z = 12.46, and the other at about 0.", "cell": [[4.542, 0.0, 0.0], [-2.271, 10.359, 0.0], [0.0, 0.0, 24.914]], "atoms": ["Si 2.27 6.64 0.00", "Si 0.00 3.38 0.00", "W 2.27 0.05 0.00", "Si 2.27 9.45 1.15", "Si 2.27 2.42 1.17", "W 0.00 5.88 1.25", "Si 0.00 8.34 1.79", "W 0.00 1.49 1.98", "Si 2.27 4.92 1.98", "W 2.27 7.42 2.73", "Si 2.27 0.47 2.76", "Si 0.00 3.92 2.83", "Si 2.27 9.86 3.66", "W 2.27 2.93 3.68", "Si 0.00 6.43 3.69", "W 0.00 8.88 4.49", "Si 0.00 1.96 4.50", "Si 2.27 5.40 4.51", "Si 2.27 7.90 5.34", "Si 2.27 0.97 5.39", "W 0.00 4.44 5.40", "Si 2.27 3.45 6.23", "Si 0.00 6.91 6.23", "W 0.00 0.00 6.23", "W 2.27 5.92 7.06", "Si 0.00 9.39 7.07", "Si 0.00 2.46 7.12", "Si 0.00 4.96 7.95", "Si 2.27 8.40 7.95", "W 2.27 1.48 7.97", "Si 2.27 3.93 8.76", "W 0.00 7.43 8.77", "Si 0.00 0.50 8.79", "Si 2.27 6.44 9.62", "Si 0.00 9.89 9.69", "W 0.00 2.94 9.72", "Si 0.00 5.44 10.47", "W 2.27 8.87 10.48", "Si 2.27 2.02 10.67", "W 2.27 4.48 11.20", "Si 0.00 7.94 11.29", "Si 0.00 0.91 11.30", "Si 0.00 3.72 12.46", "Si 2.27 6.98 12.46", "W 0.00 10.31 12.46", "Si 0.00 0.91 13.61", "Si 0.00 7.94 13.63", "W 2.27 4.48 13.71", "Si 2.27 2.02 14.25", "W 2.27 8.87 14.43", "Si 0.00 5.44 14.44", "W 0.00 2.94 15.19", "Si 0.00 9.89 15.22", "Si 2.27 6.44 15.29", "Si 0.00 0.50 16.12", "W 0.00 7.43 16.14", "Si 2.27 3.93 16.15", "W 2.27 1.48 16.94", "Si 2.27 8.40 16.96", "Si 0.00 4.96 16.96", "Si 0.00 2.46 17.80", "Si 0.00 9.39 17.85", "W 2.27 5.92 17.86", "Si 0.00 6.91 18.69", "Si 2.27 3.45 18.69", "W 0.00 0.00 18.69", "W 0.00 4.44 19.51", "Si 2.27 0.97 19.52", "Si 2.27 7.90 19.57", "Si 2.27 5.40 20.41", "Si 0.00 1.96 20.41", "W 0.00 8.88 20.43", "Si 0.00 6.43 21.22", "W 2.27 2.93 21.23", "Si 2.27 9.86 21.25", "Si 0.00 3.92 22.08", "Si 2.27 0.47 22.15", "W 2.27 7.42 22.18", "Si 2.27 4.92 22.93", "W 0.00 1.49 22.94", "Si 0.00 8.34 23.12", "W 0.00 5.88 23.66", "Si 2.27 2.42 23.74", "Si 2.27 9.45 23.76"]}, "run_times": ["search for the boundary's low forms, on the learned potential NEP89 (in LAMMPS) and the learned potential PET-MAD, 2 runs: 449 to 619 s each on 16 vCPUs (AMD EPYC).", "r²SCAN relaxation of the bulk, in our DFT code (3 atoms): 136 s on 16 vCPUs (AMD EPYC).", "r²SCAN relaxation of one form of the boundary, with single points of it and of the perfect crystal, in our DFT code, 3 runs (84 atoms): 169 to 311 s each on 16 vCPUs (AMD EPYC, Intel Xeon).", "r²SCAN relaxation of one form of the boundary, with single points of it and of the perfect crystal, in our DFT code (174 atoms): 373 s on 32 vCPUs (AMD EPYC).", "r²SCAN single points of the bicrystal and the perfect crystal, in our DFT code, 3 runs (84 atoms): 556 to 644 s each on 16 vCPUs (AMD EPYC).", "search for the weakest cut, on the learned potential PET-MAD (84 atoms): 111 s on 16 vCPUs (AMD EPYC).", "r²SCAN relaxation and single point of the cleaved cell, in our DFT code, 2 runs (84 atoms): 1,053 to 1,055 s each on 16 vCPUs (AMD EPYC).", "PBEsol relaxation of the bulk, in our DFT code (3 atoms): 106 s on 16 vCPUs (AMD EPYC).", "PBEsol single points of the bicrystal and the perfect crystal, in our DFT code (84 atoms): 188 s on 16 vCPUs (AMD EPYC).", "PBEsol single point of the cleaved cell, in our DFT code (84 atoms): 374 s on 16 vCPUs (AMD EPYC).", "RPBE relaxation of the bulk, in our DFT code (3 atoms): 105 s on 16 vCPUs (AMD EPYC).", "RPBE single points of the bicrystal and the perfect crystal, in our DFT code (84 atoms): 203 s on 16 vCPUs (AMD EPYC).", "RPBE single point of the cleaved cell, in our DFT code (84 atoms): 430 s on 16 vCPUs (AMD EPYC)."]}